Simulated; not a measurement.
{"material": "I-42m Cu₂HgGeS₄(110) on F-43m HfPdSn(110)", "family": "junctions of semiconductors and insulators", "design": {"substrate": "HfPdSn", "film": "Cu2HgGeS4", "fit": 1}, "method": "One abrupt interface between two stoichiometric slabs in vacuum, at 0 K, with the film strained to the substrate. Indices are on the axes of each space group's standard setting. Each crystal was relaxed beforehand in r²SCAN+rVV10 in VASP. The learned potential PET-MAD ranked its faces and endings, and with D3 chose the arrangement, and but for magnetic metals and some other magnets set the film's thinning and inner displacements and each slab's far face, which DFT holds as they are. r²SCAN+rVV10 in our DFT code (PAW, 480 eV, dipole correction) relaxed up to 6 Å on each side of the interface, and the same atoms of each slab alone, for up to three pairs of endings. The values are those of the pair with the highest work of separation less the cost of its two cuts, which is the potential's less what the bare slabs gain in DFT. Band edges are those of the unstrained bulk crystals in HSE06, plus any spin–orbit shift from r²SCAN in VASP, lined up by the atoms' potentials in each slab's middle, and followed to the interface along any field there.", "check_against_measurements": {"summary": "The valence offsets were compared with published measurements on 103 pairs, whatever face was measured, and the conduction offsets on 40, many of them derived from measured gaps. They were 0.91 and 0.93 eV off (root mean square). Half of the valence offsets were within 0.38 eV, but 19 missed by over 1 eV, and the worst by 3.9 eV. Sorted afterwards, those with a face that is said to be made neutral by a partly filled plane, or with a warning of a field, did no better than predicting no change, and those with a gap of over 6 eV were about 1.2 eV off. The work and the dipole are unchecked. About a fifth of the library was added after this comparison: most of its magnets, ordered alloys and semimetals, every crystal of over 24 atoms, and those with Pr, Nd or a noble gas.", "properties": {"valence offset": {"bar": "missed, with a mean error in a change of 0.92 eV, against a bar of 0.35 and 1.76 for predicting no change", "least_change_taken_as_resolved": "0.95 eV"}, "conduction offset": {"bar": "missed, with a mean error in a change of 0.70 eV, against a bar of 0.35 and 1.42 for predicting no change", "least_change_taken_as_resolved": "0.95 eV"}}}, "known_limit": "Our DFT code often warns that a k-mesh, which is shifted off Γ, lacks the crystal's symmetry. For 107 bulk crystals with that warning, the HSE06 gaps were within 0.1 eV of VASP's. Its effect on the slabs is untested.", "warnings": ["Spin–orbit coupling may close or invert Cu₂HgGeS₄'s gap, which these edges don't allow for, so they may be out by a few tenths of an eV.", "Nothing tests how far the two crystals would react in time, or whether this interface could be grown. Other faces, endings or oxygen contents can give very different values."], "caution": "Some of these results are doubtful; see the notes after them.", "substrate": {"formula": "HfPdSn", "space_group": "F-43m", "lattice_lengths_A": [6.301, 6.301, 6.301], "face": "(110)", "cells_in_the_ending": 1, "outer_planes_before_relaxing": "HfPdSn, HfPdSn at 2.2 Å", "on_the_relaxed_bare_face": "each element's outermost atom lies at a depth of 0.0 Å for Sn, 0.3 Å for Pd and 0.3 Å for Hf", "hse06_gap_eV": 0.58, "r2scan_rvv10_gap_without_spin_orbit_coupling_eV": 0.48, "spin_orbit_coupling_included": true, "bare_ionisation_energy_eV": 4.67, "bare_electron_affinity_eV": 4.09}, "film": {"formula": "Cu2HgGeS4", "space_group": "I-42m", "lattice_lengths_A": [5.491, 5.491, 10.44], "face": "(110)", "cells_in_the_ending": 1, "outer_planes_before_relaxing": "CuS, HgGeS₂ at 1.9 Å (the cut goes through a plane of Cu₂S₂, and leaves it partly filled, with CuS)", "on_the_relaxed_bare_face": "each element's outermost atom lies at a depth of 0.0 Å for S, 0.8 Å for Cu, 1.9 Å for Ge and 2.3 Å for Hg", "note": "The lattice lengths are the unstrained crystal's, and the bare levels the strained film's.", "hse06_gap_eV": 1.08, "r2scan_rvv10_gap_without_spin_orbit_coupling_eV": 0.31, "spin_orbit_coupling_included": true, "bare_ionisation_energy_eV": 6.09, "bare_electron_affinity_eV": 5.0}, "fit": "2 cells of Cu₂HgGeS₄(110) on 3 of HfPdSn(110), with [1-10] along [1-1-2], in 84.2 Å² and 186 atoms; the film is strained by +4.5% and −0.6% in the plane and −2.0% along its normal", "values": {"valence_offset_eV": -0.29, "conduction_offset_eV": 0.21, "work_of_separation_J_per_m2": 2.25, "shortest_distance_across_A": 2.4, "interface_dipole_eV": 1.13, "alignment": "straddling (type I), with the lower conduction edge in HfPdSn and the higher valence edge in HfPdSn"}, "standard_errors": {}, "definitions": {"valence_offset_eV": "The film's valence edge less the substrate's.", "conduction_offset_eV": "The film's conduction edge less the substrate's.", "work_of_separation_J_per_m2": "The energy to part the interface into two relaxed slabs, with the film still strained.", "shortest_distance_across_A": "The shortest distance between an atom of the substrate and one of the film.", "interface_dipole_eV": "How far joining raises the film's levels against the substrate's, from where a common vacuum level puts them."}, "search": ["the learned potential PET-MAD, with D3's dispersion, relaxed 32 placings, and has a work of separation of 2.23 J/m² for this one", "HfPdSn ends, before relaxing and in one cell of its face, in HfPdSn, HfPdSn at 2.2 Å", "Cu₂HgGeS₄ ends, before relaxing and in one cell of its face, in CuS, HgGeS₂ at 1.9 Å (the cut goes through a plane of Cu₂S₂, and leaves it partly filled, with CuS)"], "other_endings": [], "bonding": "shortest distance across 2.40 Å (S–Hf, the film's atom first); contacts within 1.17 times their covalent radii and 0.7 Å of both atoms' shortest: S–Hf 7.1 per nm² at 2.40–2.70 Å, S–Pd 2.4 per nm² at 2.43–2.49 Å, Cu–Pd 1.2 per nm² at 2.61 Å, Cu–Sn 3.6 per nm² at 2.62–2.80 Å, Hg–Sn 3.6 per nm² at 2.79–3.04 Å, Ge–Hf 1.2 per nm² at 2.79 Å, Cu–Hf 1.2 per nm² at 2.84 Å, Hg–Pd 1.2 per nm² at 2.92 Å", "structure": {"cell_A": [[4.456, 6.301, 0.0], [-8.911, 6.301, 0.0], [0.0, 0.0, 57.6]], "symbols": "Hf Pd Sn Hf Pd Sn Hf Pd Sn Hf Pd Sn Hf Pd Sn Hf Pd Sn Hf Pd Sn Hf Pd Sn Hf Pd Sn Hf Pd Sn Hf Pd Sn Hf Pd Sn Hf Pd Sn Hf Pd Sn Hf Pd Sn Hf Pd Sn Hf Pd Sn Hf Pd Sn Hf Pd Sn Hf Pd Sn Hf Pd Sn Hf Pd Sn Hf Pd Sn Hf Pd Sn Hf Pd Sn Hf Pd Sn Hf Pd Sn Hf Pd Sn Hf Pd Sn Hf Pd Sn Cu S Hg Ge S S S Cu Cu S Hg Ge S S S Cu Cu S Hg Ge S S S Cu Cu S Hg Ge S S S Cu Cu S Hg Ge S S S Cu Cu S Hg Ge S S S Cu Cu S Hg Ge S S S Cu Cu S Hg Ge S S S Cu Cu S Hg Ge S S S Cu Cu S Hg Ge S S S Cu Cu S Hg Ge S S S Cu Cu S Hg Ge S S S Cu", "substrate_atoms": 90, "positions_from_the_learned_potential_A": [[-2.22, 9.42, 7.05], [0.0, 7.85, 7.01], [-2.23, 6.2, 6.73], [-4.45, 6.3, 9.11], [-6.68, 4.73, 9.19], [-4.46, 9.46, 9.16], [-2.23, 9.45, 11.39], [-4.46, 7.88, 11.39], [-2.23, 6.3, 11.39], [-0.0, 6.3, 13.62], [-2.23, 11.03, 13.62], [-4.46, 9.45, 13.62], [-2.23, 9.45, 15.85], [-4.46, 7.88, 15.85], [-2.23, 6.3, 15.85], [-4.46, 6.3, 18.07], [-2.23, 11.03, 18.07], [-0.0, 9.45, 18.07], [-2.23, 9.45, 20.3], [-0.0, 7.88, 20.3], [-2.23, 6.3, 20.3], [-4.46, 6.32, 22.55], [-2.24, 11.03, 22.51], [-4.47, 9.44, 22.55], [-2.23, 9.45, 24.73], [-4.45, 7.86, 24.83], [-2.23, 6.31, 24.71], [-4.38, 6.5, 27.41], [-6.7, 4.77, 26.81], [-4.45, 9.56, 26.95], [-6.68, 9.42, 7.05], [-4.45, 7.85, 7.01], [-6.68, 6.2, 6.73], [-8.91, 6.3, 9.11], [2.23, 4.73, 9.19], [-0.0, 3.16, 9.16], [2.23, 3.15, 11.39], [-0.0, 1.58, 11.39], [-6.68, 6.3, 11.39], [-4.46, 6.3, 13.62], [2.23, 4.73, 13.62], [-0.0, 3.15, 13.62], [2.23, 3.15, 15.85], [-0.0, 1.58, 15.85], [-6.68, 6.3, 15.85], [0.0, 0.0, 18.07], [2.23, 4.73, 18.07], [-4.46, 9.45, 18.07], [-6.68, 9.45, 20.3], [-4.46, 7.88, 20.3], [-6.68, 6.3, 20.3], [-4.46, 12.59, 22.53], [2.23, 4.72, 22.54], [0.0, 3.15, 22.52], [2.2, 3.14, 24.78], [-0.02, 1.56, 24.73], [-6.69, 6.34, 24.71], [-0.12, 0.1, 27.21], [2.19, 4.73, 26.91], [-0.06, 3.13, 26.95], [-2.22, 3.12, 7.05], [0.0, 1.55, 7.01], [2.23, 6.2, 6.73], [0.0, 6.3, 9.11], [-2.23, 4.73, 9.19], [-4.46, 3.16, 9.16], [-2.23, 3.15, 11.39], [-0.0, 7.88, 11.39], [2.23, 6.3, 11.39], [-4.46, 12.6, 13.62], [-2.23, 4.73, 13.62], [-0.0, 9.45, 13.62], [-2.23, 3.15, 15.85], [-0.0, 7.88, 15.85], [2.23, 6.3, 15.85], [-0.0, 6.3, 18.07], [-2.23, 4.73, 18.07], [-0.0, 3.15, 18.07], [-2.23, 3.15, 20.3], [-0.0, 1.58, 20.3], [2.23, 6.3, 20.3], [0.01, 6.3, 22.53], [-2.23, 4.74, 22.51], [-4.46, 3.17, 22.5], [-2.22, 3.16, 24.72], [0.0, 7.92, 24.71], [2.23, 6.33, 24.75], [0.02, 6.43, 26.97], [-2.19, 4.74, 26.88], [-4.45, 3.33, 26.88], [-5.08, 11.33, 50.03], [-4.62, 9.44, 50.87], [0.89, 5.19, 48.52], [-1.49, 2.5, 49.01], [3.04, 6.52, 48.74], [0.74, 2.83, 49.01], [-4.88, 9.55, 47.18], [-0.39, 8.77, 47.03], [-2.54, 5.52, 46.94], [-0.46, 6.45, 46.8], [-1.48, 2.42, 45.07], [0.74, 5.57, 45.08], [0.93, 3.31, 45.08], [2.93, 6.15, 45.08], [-0.46, 6.42, 43.36], [-4.82, 11.87, 43.17], [-0.37, 8.72, 43.17], [-4.92, 9.57, 42.99], [0.75, 5.57, 41.27], [-1.49, 2.42, 41.27], [3.15, 6.46, 41.27], [0.7, 3.0, 41.27], [-4.92, 9.57, 39.55], [-0.36, 8.71, 39.37], [-4.82, 11.87, 39.37], [-0.46, 6.42, 39.18], [-1.48, 2.42, 37.46], [0.74, 5.57, 37.46], [0.93, 3.31, 37.46], [2.93, 6.15, 37.46], [-0.46, 6.42, 35.74], [-4.82, 11.87, 35.56], [-0.37, 8.72, 35.56], [-4.92, 9.57, 35.38], [0.75, 5.57, 33.65], [-1.49, 2.42, 33.66], [3.15, 6.46, 33.66], [0.7, 3.0, 33.66], [-4.96, 9.62, 31.97], [-0.24, 8.65, 31.76], [-2.41, 5.52, 31.8], [-0.31, 6.4, 31.44], [-2.22, 2.61, 29.03], [0.93, 5.61, 29.51], [0.86, 3.4, 30.06], [3.27, 6.12, 29.53], [-2.01, 6.84, 28.17], [-6.79, 8.85, 28.38], [-2.85, 5.03, 50.03], [-2.39, 3.14, 50.87], [-5.79, 5.19, 48.52], [-3.72, 8.8, 49.01], [-3.64, 6.52, 48.74], [-1.48, 9.13, 49.01], [-2.66, 3.25, 47.18], [-7.07, 8.77, 47.03], [-4.77, 11.82, 46.94], [-7.14, 6.45, 46.8], [-3.7, 8.72, 45.07], [-5.94, 5.57, 45.08], [-1.3, 9.61, 45.08], [-3.75, 6.15, 45.08], [-7.14, 6.42, 43.36], [-2.59, 5.56, 43.17], [-7.05, 8.72, 43.17], [-2.69, 3.27, 42.99], [-5.93, 5.57, 41.27], [-3.72, 8.72, 41.27], [-3.53, 6.46, 41.27], [-1.52, 9.3, 41.27], [-2.69, 3.27, 39.55], [-7.05, 8.71, 39.37], [-2.59, 5.57, 39.37], [-7.15, 6.42, 39.18], [-3.7, 8.72, 37.46], [-5.94, 5.57, 37.46], [-1.3, 9.61, 37.46], [-3.75, 6.15, 37.46], [-7.14, 6.42, 35.74], [-2.59, 5.56, 35.56], [-7.05, 8.72, 35.56], [-2.69, 3.27, 35.38], [-5.93, 5.57, 33.65], [-3.72, 8.72, 33.66], [-3.53, 6.46, 33.66], [-1.52, 9.3, 33.66], [-2.59, 3.24, 31.84], [-7.05, 8.79, 31.81], [-4.9, 11.91, 31.68], [-7.29, 6.53, 31.79], [-4.37, 8.82, 29.64], [-6.1, 5.42, 30.31], [-1.81, 9.53, 30.29], [-4.02, 5.99, 29.99], [-6.81, 6.56, 28.43], [-0.35, 8.29, 29.06]], "relaxed_positions_A": [[-2.22, 9.42, 7.05], [0.0, 7.85, 7.01], [-2.23, 6.2, 6.73], [-4.45, 6.3, 9.11], [-6.68, 4.73, 9.19], [-4.46, 9.46, 9.16], [-2.23, 9.45, 11.39], [-4.46, 7.88, 11.39], [-2.23, 6.3, 11.39], [0.0, 6.3, 13.62], [-2.23, 11.03, 13.62], [-4.46, 9.45, 13.62], [-2.23, 9.45, 15.85], [-4.46, 7.88, 15.85], [-2.23, 6.3, 15.85], [-4.46, 6.3, 18.07], [-2.23, 11.03, 18.07], [0.0, 9.45, 18.07], [-2.23, 9.45, 20.3], [0.0, 7.88, 20.3], [-2.23, 6.3, 20.3], [-4.46, 6.31, 22.55], [-2.23, 11.02, 22.51], [-4.46, 9.44, 22.55], [-2.23, 9.45, 24.74], [-4.43, 7.88, 24.81], [-2.23, 6.31, 24.73], [-4.4, 6.48, 27.38], [-6.69, 4.77, 26.8], [-4.41, 9.57, 26.94], [-6.68, 9.42, 7.05], [-4.45, 7.85, 7.01], [-6.68, 6.2, 6.73], [-8.91, 6.3, 9.11], [2.23, 4.73, 9.19], [0.0, 3.16, 9.16], [2.23, 3.15, 11.39], [0.0, 1.58, 11.39], [-6.68, 6.3, 11.39], [-4.46, 6.3, 13.62], [2.23, 4.73, 13.62], [0.0, 3.15, 13.62], [2.23, 3.15, 15.85], [0.0, 1.58, 15.85], [-6.68, 6.3, 15.85], [0.0, 0.0, 18.07], [2.23, 4.73, 18.07], [-4.46, 9.45, 18.07], [-6.68, 9.45, 20.3], [-4.46, 7.88, 20.3], [-6.68, 6.3, 20.3], [-4.45, 12.6, 22.53], [2.23, 4.72, 22.54], [0.01, 3.15, 22.53], [2.23, 3.14, 24.8], [-0.01, 1.57, 24.75], [-6.67, 6.34, 24.71], [-0.08, 0.06, 27.17], [2.24, 4.75, 26.9], [-0.0, 3.24, 26.9], [-2.22, 3.12, 7.05], [0.0, 1.55, 7.01], [2.23, 6.2, 6.73], [0.0, 6.3, 9.11], [-2.23, 4.73, 9.19], [-4.46, 3.16, 9.16], [-2.23, 3.15, 11.39], [0.0, 7.88, 11.39], [2.23, 6.3, 11.39], [-4.46, 12.6, 13.62], [-2.23, 4.73, 13.62], [0.0, 9.45, 13.62], [-2.23, 3.15, 15.85], [0.0, 7.88, 15.85], [2.23, 6.3, 15.85], [0.0, 6.3, 18.07], [-2.23, 4.73, 18.07], [0.0, 3.15, 18.07], [-2.23, 3.15, 20.3], [0.0, 1.58, 20.3], [2.23, 6.3, 20.3], [0.01, 6.31, 22.54], [-2.22, 4.73, 22.52], [-4.45, 3.17, 22.5], [-2.22, 3.15, 24.74], [0.01, 7.91, 24.74], [2.25, 6.33, 24.75], [0.04, 6.44, 27.0], [-2.18, 4.71, 26.9], [-4.47, 3.35, 26.89], [-5.12, 11.34, 50.03], [-4.66, 9.46, 50.87], [0.86, 5.21, 48.52], [-1.53, 2.52, 49.01], [3.0, 6.53, 48.74], [0.71, 2.85, 49.01], [-4.92, 9.56, 47.18], [-0.43, 8.78, 47.03], [-2.58, 5.54, 46.94], [-0.49, 6.47, 46.8], [-1.51, 2.43, 45.07], [0.7, 5.59, 45.08], [0.89, 3.33, 45.08], [2.89, 6.17, 45.08], [-0.5, 6.44, 43.36], [-4.86, 11.88, 43.17], [-0.4, 8.73, 43.17], [-4.96, 9.59, 42.99], [0.71, 5.58, 41.27], [-1.53, 2.44, 41.27], [3.12, 6.48, 41.27], [0.67, 3.02, 41.27], [-4.95, 9.59, 39.55], [-0.4, 8.73, 39.37], [-4.86, 11.88, 39.37], [-0.5, 6.44, 39.18], [-1.51, 2.43, 37.46], [0.7, 5.59, 37.46], [0.89, 3.33, 37.46], [2.89, 6.17, 37.46], [-0.5, 6.44, 35.74], [-4.86, 11.88, 35.56], [-0.4, 8.73, 35.56], [-4.96, 9.59, 35.38], [0.71, 5.58, 33.65], [-1.53, 2.44, 33.66], [3.12, 6.48, 33.66], [0.67, 3.02, 33.66], [-5.0, 9.64, 31.96], [-0.24, 8.65, 31.76], [-2.47, 5.51, 31.79], [-0.36, 6.4, 31.44], [-2.28, 2.47, 28.77], [0.81, 5.57, 29.54], [0.91, 3.36, 30.02], [3.2, 6.27, 29.49], [-2.02, 6.87, 28.14], [-6.75, 8.86, 28.31], [-2.89, 5.04, 50.03], [-2.43, 3.16, 50.87], [-5.83, 5.21, 48.52], [-3.75, 8.82, 49.01], [-3.68, 6.53, 48.74], [-1.52, 9.15, 49.01], [-2.69, 3.26, 47.18], [-7.11, 8.78, 47.03], [-4.81, 11.84, 46.94], [-7.18, 6.47, 46.8], [-3.74, 8.73, 45.07], [-5.98, 5.59, 45.08], [-1.34, 9.63, 45.08], [-3.79, 6.17, 45.08], [-7.18, 6.44, 43.36], [-2.63, 5.58, 43.17], [-7.09, 8.73, 43.17], [-2.73, 3.29, 42.99], [-5.97, 5.58, 41.27], [-3.75, 8.74, 41.27], [-3.57, 6.48, 41.27], [-1.56, 9.32, 41.27], [-2.73, 3.29, 39.55], [-7.08, 8.73, 39.37], [-2.63, 5.58, 39.37], [-7.18, 6.44, 39.18], [-3.74, 8.73, 37.46], [-5.98, 5.59, 37.46], [-1.34, 9.63, 37.46], [-3.79, 6.17, 37.46], [-7.18, 6.44, 35.74], [-2.63, 5.58, 35.56], [-7.09, 8.73, 35.56], [-2.73, 3.29, 35.38], [-5.97, 5.58, 33.65], [-3.75, 8.74, 33.66], [-3.57, 6.48, 33.66], [-1.56, 9.32, 33.66], [-2.58, 3.21, 31.8], [-7.08, 8.78, 31.83], [-4.97, 11.96, 31.62], [-7.34, 6.54, 31.8], [-4.38, 8.81, 29.63], [-6.12, 5.45, 30.34], [-1.84, 9.57, 30.32], [-4.03, 6.01, 30.01], [-6.79, 6.58, 28.42], [-0.43, 8.3, 29.09]], "largest_force_eV_per_A": 0.056}, "notes_on_the_results": {"warnings": ["Alone, the slab of HfPdSn has states deep in its gap, as a face that isn't fully reconstructed does. Its bare levels, the dipole and the work may therefore be far from a real surface's, and so may the line-up where the crystals hardly bond.", "Cu₂HgGeS₄'s bare levels, and so the dipole, are those of its partly filled plane, and may be far from a real surface's. So may the line-up, where the crystals hardly bond.", "The joined cell has rearranged, moving an atom of S in Cu₂HgGeS₄ by 1.6 Å, and another search could end elsewhere.", "The crystals have begun to react or mix, and the values include that. These atoms have lost at least half of their shortest bonds to their own crystal, and are bonded to the other: 1 S of Cu₂HgGeS₄ (from Ge to Hf)."]}, "run_times": ["structure search with the learned potential PET-MAD and D3 (186 atoms): 457 s on 16 vCPUs (AMD EPYC).", "r²SCAN+rVV10 potentials and edges of a bulk crystal in our DFT code, 2 runs (3 to 8 atoms): 6 to 12 s each on 16 vCPUs (AMD EPYC, Intel Xeon).", "HSE06 band edges of a bulk crystal in our DFT code, 2 runs (3 to 8 atoms): 8 to 14 s each on 16 vCPUs (AMD EPYC).", "r²SCAN+rVV10 relaxation of a slab in our DFT code, 3 runs (90 to 186 atoms): 87 to 1,168 s each on 16 vCPUs (Intel Xeon).", "r²SCAN+rVV10 single point of a slab in our DFT code, 3 runs (90 to 186 atoms): 60 to 746 s each on 16 vCPUs (Intel Xeon)."]}